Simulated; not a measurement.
{"series": "On fluorinated bixbyite In₂O₃(111), with 3.4 F per nm², one In atom takes 2 of a neutral base", "what_changes": "the ligand", "about": "These values are gathered from the members' own records, and the series may have further members that aren't given here. A pair of members is compared in the methods that have both. The methods disagree on it if two put it in opposite orders, each by more than any stated margin, and it's otherwise too close to tell if one is within that margin. Signs are counted likewise. A percentage is null where the mean size is within the margin. Agreement between methods doesn't show that they're right.", "quantities": [{"quantity": "the energy to take up the last ligand, in eV", "methods_and_checks": ["A model of a step in thermal atomic layer etching. Materials and reagents are varied systematically, so this pair needn't be a known or workable etch. Each value is the energy of its equation's right side less the left, so a large positive one is a very unfavourable step. What isn't in square brackets is a gas. Each gas is the one written molecule, though some would condense or form dimers, as those of Al and Ga do strongly. Plane-wave PAW DFT, with no zero-point terms. Learned potentials proposed the structures, r²SCAN+rVV10 converged them, and any other method is a single point on those. RPBE has no dispersion term, so can put a state that dispersion binds, as it does a large adsorbed molecule, far too high. This sort of step hasn't been checked against measurements on surfaces. With two or more ligands on the atom, one search alone can miss a far lower form. "], "members": [{"member": "CO", "note": "One of its states wasn't found as a sound minimum, though it may have one."}, {"member": "NH₃", "note": "[In with 1 NH₃] + NH₃ → [In with 2 NH₃]. With 2 NH₃, the In atom has moved 6.4 Å from its site, and is already partly removed. In r²SCAN+rVV10 the last NH₃'s uptake costs energy. Only forms that hold it on this In atom were counted, so that state may be a forced one, whose energy includes the cost of opening the site, or a lower form was missed. The bonds that tie the atom to the surface fall from 6 to 3. By a learned potential, the surface with 2 NH₃ on its In atom is metastable by about 2.1 eV.", "r²SCAN+rVV10": 1.21, "HSE06-D3(BJ)": 0.95, "rev-vdW-DF2": 0.87, "RPBE": 0.45, "ωB97M-V": 1.4}, {"member": "NMe₃", "note": "One of its states wasn't found as a sound minimum, though it may have one."}, {"member": "N₂H₄", "note": "[In with 1 N₂H₄] + N₂H₄ → [In with 2 N₂H₄]. With 2 N₂H₄, 1 of the surface's own F has gone to a new site, and that state's energy includes this, on which the methods can differ much. In r²SCAN+rVV10 the last N₂H₄'s uptake costs energy. Only forms that hold it on this In atom were counted, so that state may be a forced one, whose energy includes the cost of opening the site, or a lower form was missed. The bonds that tie the atom to the surface fall from 6 to 4. By a learned potential, the surface with 2 N₂H₄ on its In atom is metastable by about 2.2 eV.", "r²SCAN+rVV10": 0.26, "HSE06-D3(BJ)": 0.3, "rev-vdW-DF2": 0.44, "RPBE": 1.46, "ωB97M-V": 0.35}, {"member": "PEt₃", "note": "One of its states wasn't found as a sound minimum, though it may have one."}, {"member": "PMe₃", "note": "One of its states wasn't found as a sound minimum, though it may have one."}, {"member": "THF", "note": "One of its states wasn't found as a sound minimum, though it may have one."}, {"member": "py", "note": "One of its states wasn't found as a sound minimum, though it may have one."}], "agreement": {"margin": 0.03, "all methods but RPBE": {"on_each_member's_sign": {"agree": 2, "disagree": 0}, "on_each_pair's_order": {"agree": 1, "disagree": 0}}, "all methods": {"on_each_member's_sign": {"agree": 2, "disagree": 0}, "on_each_pair's_order": {"agree": 0, "disagree": 1}}, "HSE06-D3(BJ) against r²SCAN+rVV10": {"on_each_member's_sign": {"agree": 2, "disagree": 0}, "on_each_pair's_order": {"agree": 1, "disagree": 0}, "mean_difference": -0.11, "mean_absolute_difference_as_percent_of_the_mean_size": 20.4, "mean_absolute_difference_in_changes_between_members_as_percent_of_their_mean_size": 31.6}, "rev-vdW-DF2 against r²SCAN+rVV10": {"on_each_member's_sign": {"agree": 2, "disagree": 0}, "on_each_pair's_order": {"agree": 1, "disagree": 0}, "mean_difference": -0.08, "mean_absolute_difference_as_percent_of_the_mean_size": 35.4, "mean_absolute_difference_in_changes_between_members_as_percent_of_their_mean_size": 54.7}, "ωB97M-V against r²SCAN+rVV10": {"on_each_member's_sign": {"agree": 2, "disagree": 0}, "on_each_pair's_order": {"agree": 1, "disagree": 0}, "mean_difference": 0.14, "mean_absolute_difference_as_percent_of_the_mean_size": 19.0, "mean_absolute_difference_in_changes_between_members_as_percent_of_their_mean_size": 10.5}, "RPBE against r²SCAN+rVV10": {"on_each_member's_sign": {"agree": 2, "disagree": 0}, "on_each_pair's_order": {"agree": 0, "disagree": 1}, "mean_difference": 0.22, "mean_absolute_difference_as_percent_of_the_mean_size": 133.3, "mean_absolute_difference_in_changes_between_members_as_percent_of_their_mean_size": 206.3}}}, {"quantity": "the energy for the atom to leave with its ligands, in eV", "methods_and_checks": ["A model of a step in thermal atomic layer etching. Materials and reagents are varied systematically, so this pair needn't be a known or workable etch. Each value is the energy of its equation's right side less the left, so a large positive one is a very unfavourable step. What isn't in square brackets is a gas. Each gas is the one written molecule, though some would condense or form dimers, as those of Al and Ga do strongly. Plane-wave PAW DFT, with no zero-point terms. Learned potentials proposed the structures, r²SCAN+rVV10 converged them, and any other method is a single point on those. RPBE has no dispersion term, so can put a state that dispersion binds, as it does a large adsorbed molecule, far too high. This sort of step hasn't been checked against measurements on surfaces. With two or more ligands on the atom, one search alone can miss a far lower form. "], "members": [{"member": "CO", "note": "One of its states wasn't found as a sound minimum, though it may have one."}, {"member": "NH₃", "note": "[In with 2 NH₃] → [vacancy] + InF₃(NH₃)₂. With 2 NH₃, the In atom has moved 6.4 Å from its site, and is already partly removed. In r²SCAN+rVV10 the last NH₃'s uptake costs energy. Only forms that hold it on this In atom were counted, so that state may be a forced one, whose energy includes the cost of opening the site, or a lower form was missed. The bonds that tie the atom to the surface fall from 6 to 3. By a learned potential, the surface with 2 NH₃ on its In atom is metastable by about 2.1 eV.", "r²SCAN+rVV10": 3.54, "HSE06-D3(BJ)": 3.41, "rev-vdW-DF2": 2.93, "RPBE": 1.64, "ωB97M-V": 3.47}, {"member": "NMe₃", "note": "One of its states wasn't found as a sound minimum, though it may have one."}, {"member": "N₂H₄", "note": "[In with 2 N₂H₄] → [vacancy] + InF₃(N₂H₄)₂. With 2 N₂H₄, 1 of the surface's own F has gone to a new site, and that state's energy includes this, on which the methods can differ much. In r²SCAN+rVV10 the last N₂H₄'s uptake costs energy. Only forms that hold it on this In atom were counted, so that state may be a forced one, whose energy includes the cost of opening the site, or a lower form was missed. The bonds that tie the atom to the surface fall from 6 to 4. By a learned potential, the surface with 2 N₂H₄ on its In atom is metastable by about 2.2 eV.", "r²SCAN+rVV10": 4.44, "HSE06-D3(BJ)": 4.02, "rev-vdW-DF2": 3.32, "RPBE": 0.57, "ωB97M-V": 4.45}, {"member": "PEt₃", "note": "One of its states wasn't found as a sound minimum, though it may have one."}, {"member": "PMe₃", "note": "One of its states wasn't found as a sound minimum, though it may have one."}, {"member": "THF", "note": "One of its states wasn't found as a sound minimum, though it may have one."}, {"member": "py", "note": "One of its states wasn't found as a sound minimum, though it may have one."}], "agreement": {"margin": 0.03, "all methods but RPBE": {"on_each_member's_sign": {"agree": 2, "disagree": 0}, "on_each_pair's_order": {"agree": 1, "disagree": 0}}, "all methods": {"on_each_member's_sign": {"agree": 2, "disagree": 0}, "on_each_pair's_order": {"agree": 0, "disagree": 1}}, "HSE06-D3(BJ) against r²SCAN+rVV10": {"on_each_member's_sign": {"agree": 2, "disagree": 0}, "on_each_pair's_order": {"agree": 1, "disagree": 0}, "mean_difference": -0.275, "mean_absolute_difference_as_percent_of_the_mean_size": 6.9, "mean_absolute_difference_in_changes_between_members_as_percent_of_their_mean_size": 32.2}, "rev-vdW-DF2 against r²SCAN+rVV10": {"on_each_member's_sign": {"agree": 2, "disagree": 0}, "on_each_pair's_order": {"agree": 1, "disagree": 0}, "mean_difference": -0.865, "mean_absolute_difference_as_percent_of_the_mean_size": 21.7, "mean_absolute_difference_in_changes_between_members_as_percent_of_their_mean_size": 56.7}, "ωB97M-V against r²SCAN+rVV10": {"on_each_member's_sign": {"agree": 2, "disagree": 0}, "on_each_pair's_order": {"agree": 1, "disagree": 0}, "mean_difference": -0.03, "mean_absolute_difference_as_percent_of_the_mean_size": 1.0, "mean_absolute_difference_in_changes_between_members_as_percent_of_their_mean_size": 8.9}, "RPBE against r²SCAN+rVV10": {"on_each_member's_sign": {"agree": 2, "disagree": 0}, "on_each_pair's_order": {"agree": 0, "disagree": 1}, "mean_difference": -2.89, "mean_absolute_difference_as_percent_of_the_mean_size": 72.3, "mean_absolute_difference_in_changes_between_members_as_percent_of_their_mean_size": 218.9}}}, {"quantity": "the energy of the whole removal from this site, in eV", "methods_and_checks": ["A model of a step in thermal atomic layer etching. Materials and reagents are varied systematically, so this pair needn't be a known or workable etch. Each value is the energy of its equation's right side less the left, so a large positive one is a very unfavourable step. What isn't in square brackets is a gas. Each gas is the one written molecule, though some would condense or form dimers, as those of Al and Ga do strongly. Plane-wave PAW DFT, with no zero-point terms. Learned potentials proposed the structures, r²SCAN+rVV10 converged them, and any other method is a single point on those. RPBE has no dispersion term, so can put a state that dispersion binds, as it does a large adsorbed molecule, far too high. This sort of step hasn't been checked against measurements on surfaces. With two or more ligands on the atom, one search alone can miss a far lower form. "], "members": [{"member": "CO", "note": "[surface] + 2 CO → [vacancy] + InF₃(CO)₂.", "r²SCAN+rVV10": 5.63, "HSE06-D3(BJ)": 5.26, "rev-vdW-DF2": 4.73, "RPBE": 3.35, "ωB97M-V": 5.79}, {"member": "NH₃", "note": "[surface] + 2 NH₃ → [vacancy] + InF₃(NH₃)₂.", "r²SCAN+rVV10": 3.89, "HSE06-D3(BJ)": 3.57, "rev-vdW-DF2": 3.09, "RPBE": 1.9, "ωB97M-V": 4.02}, {"member": "NMe₃", "note": "[surface] + 2 NMe₃ → [vacancy] + InF₃(NMe₃)₂.", "r²SCAN+rVV10": 3.42, "HSE06-D3(BJ)": 3.25, "rev-vdW-DF2": 2.71, "RPBE": 1.98, "ωB97M-V": 3.55}, {"member": "N₂H₄", "note": "[surface] + 2 N₂H₄ → [vacancy] + InF₃(N₂H₄)₂.", "r²SCAN+rVV10": 3.7, "HSE06-D3(BJ)": 3.43, "rev-vdW-DF2": 2.93, "RPBE": 1.88, "ωB97M-V": 3.87}, {"member": "PEt₃", "note": "[surface] + 2 PEt₃ → [vacancy] + InF₃(PEt₃)₂.", "r²SCAN+rVV10": 3.5, "HSE06-D3(BJ)": 3.14, "rev-vdW-DF2": 2.75, "RPBE": 1.95, "ωB97M-V": 3.74}, {"member": "PMe₃", "note": "[surface] + 2 PMe₃ → [vacancy] + InF₃(PMe₃)₂.", "r²SCAN+rVV10": 3.79, "HSE06-D3(BJ)": 3.4, "rev-vdW-DF2": 3.0, "RPBE": 1.94, "ωB97M-V": 4.03}, {"member": "THF", "note": "[surface] + 2 THF → [vacancy] + InF₃(THF)₂.", "r²SCAN+rVV10": 4.19, "HSE06-D3(BJ)": 4.01, "rev-vdW-DF2": 3.47, "RPBE": 2.65, "ωB97M-V": 4.3}, {"member": "py", "note": "[surface] + 2 pyridine → [vacancy] + InF₃(py)₂.", "r²SCAN+rVV10": 3.77, "HSE06-D3(BJ)": 3.48, "rev-vdW-DF2": 2.99, "RPBE": 2.02, "ωB97M-V": 3.89}], "agreement": {"margin": 0.03, "all methods but RPBE": {"on_each_member's_sign": {"agree": 8, "disagree": 0}, "on_each_pair's_order": {"agree": 23, "disagree": 2, "too_close_to_tell": 3}}, "all methods": {"on_each_member's_sign": {"agree": 8, "disagree": 0}, "on_each_pair's_order": {"agree": 15, "disagree": 9, "too_close_to_tell": 4}}, "HSE06-D3(BJ) against r²SCAN+rVV10": {"on_each_member's_sign": {"agree": 8, "disagree": 0}, "on_each_pair's_order": {"agree": 25, "disagree": 1, "too_close_to_tell": 2}, "mean_difference": -0.294, "mean_absolute_difference_as_percent_of_the_mean_size": 7.4, "mean_absolute_difference_in_changes_between_members_as_percent_of_their_mean_size": 14.3}, "rev-vdW-DF2 against r²SCAN+rVV10": {"on_each_member's_sign": {"agree": 8, "disagree": 0}, "on_each_pair's_order": {"agree": 27, "disagree": 0, "too_close_to_tell": 1}, "mean_difference": -0.777, "mean_absolute_difference_as_percent_of_the_mean_size": 19.5, "mean_absolute_difference_in_changes_between_members_as_percent_of_their_mean_size": 9.5}, "ωB97M-V against r²SCAN+rVV10": {"on_each_member's_sign": {"agree": 8, "disagree": 0}, "on_each_pair's_order": {"agree": 25, "disagree": 0, "too_close_to_tell": 3}, "mean_difference": 0.162, "mean_absolute_difference_as_percent_of_the_mean_size": 4.1, "mean_absolute_difference_in_changes_between_members_as_percent_of_their_mean_size": 8.5}, "RPBE against r²SCAN+rVV10": {"on_each_member's_sign": {"agree": 8, "disagree": 0}, "on_each_pair's_order": {"agree": 17, "disagree": 7, "too_close_to_tell": 4}, "mean_difference": -1.78, "mean_absolute_difference_as_percent_of_the_mean_size": 44.6, "mean_absolute_difference_in_changes_between_members_as_percent_of_their_mean_size": 46.6}}}]}